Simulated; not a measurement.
{"formula": "Pd2AgAu", "space_group": "Imma", "property": "Bader charges", "method": {"name": "r²SCAN, with Bader's analysis of the density", "program": "our DFT code", "known_error": "In our tests on over 100 crystals, our DFT code's and VASP's mean charges of an element differed by 0.01 e in the median, and by about 0.3 e at most, in perchlorates, where our DFT code's match a calculation with all the electrons."}, "notes": ["A Bader charge is not an oxidation state: in a salt it's usually smaller, and in an alloy it also counts how the atoms share the space.", "Our own script averages the atoms' charges, and gives any maximum of the density on a bond between two like atoms of a non-metal or metalloid to those atoms.", "Electrons between the atoms, as in an electride, count as an atom's unless the density has a maximum there.", "The values leave out spin–orbit coupling."], "caution": "The crystal's structure or ground state is in some doubt; see the notes after the results.", "values": {"mean_charges_e": {"Pd": -0.02, "Ag": 0.23, "Au": -0.2}, "mean_basin_volumes_Å3": {"Pd": 15.7, "Ag": 14.9, "Au": 17.9}}, "structure": {"cell": {"a": 5.639, "b": 8.059, "c": 5.655}, "sites": [["Pd", "4a", 0, 0, 0], ["Pd", "4c", 0.25, 0.25, 0.25], ["Ag", "4d", 0.25, 0.25, 0.75], ["Au", "4b", 0, 0, 0.5]], "relaxed_in": "r²SCAN", "starting_structure": "a guess, made by putting other elements into another crystal's structure, and relaxing or resizing it with learned potentials"}, "ground_state": {"method": "r²SCAN", "program": "our DFT code", "energy_above_hull_meV_per_atom": 0, "magnetic_order": "none"}, "notes_on_the_results": {"notes": ["The remaining notes are on the crystal's structure and ground state.", "Learned potentials relaxed some other structures of this formula and put them higher, and DFT didn't calculate them, so one may still be lower."]}, "run_times": {"this_property": ["Our DFT code, r²SCAN single point with Bader charges (8 atoms, 9×9×9 k-mesh): 44 s on 4 vCPUs (AMD EPYC)."]}}